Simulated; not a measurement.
{"material": "Pna2₁ MgGeN₂(010) on F-43m AlP(110)", "family": "junctions of semiconductors and insulators", "design": {"substrate": "AlP", "film": "MgGeN2", "fit": 1}, "method": "One abrupt interface between two stoichiometric slabs in vacuum, at 0 K, with the film strained to the substrate. Indices are on the axes of each space group's standard setting. Each crystal was relaxed beforehand in r²SCAN+rVV10 in VASP. The learned potential PET-MAD ranked its faces and endings, and with D3 chose the arrangement, and but for magnetic metals and some other magnets set the film's thinning and inner displacements and each slab's far face, which DFT holds as they are. r²SCAN+rVV10 in our DFT code (PAW, 480 eV, dipole correction) relaxed up to 6 Å on each side of the interface, and the same atoms of each slab alone, for up to three pairs of endings. The values are those of the pair with the highest work of separation less the cost of its two cuts, which is the potential's less what the bare slabs gain in DFT. Band edges are those of the unstrained bulk crystals in HSE06, plus any spin–orbit shift from r²SCAN in VASP, lined up by the atoms' potentials in each slab's middle, and followed to the interface along any field there.", "check_against_measurements": {"summary": "The valence offsets were compared with published measurements on 103 pairs, whatever face was measured, and the conduction offsets on 40, many of them derived from measured gaps. They were 0.91 and 0.93 eV off (root mean square). Half of the valence offsets were within 0.38 eV, but 19 missed by over 1 eV, and the worst by 3.9 eV. Sorted afterwards, those with a face that is said to be made neutral by a partly filled plane, or with a warning of a field, did no better than predicting no change, and those with a gap of over 6 eV were about 1.2 eV off. The work and the dipole are unchecked. About a fifth of the library was added after this comparison: most of its magnets, ordered alloys and semimetals, every crystal of over 24 atoms, and those with Pr, Nd or a noble gas.", "properties": {"valence offset": {"bar": "missed, with a mean error in a change of 0.92 eV, against a bar of 0.35 and 1.76 for predicting no change", "least_change_taken_as_resolved": "0.95 eV"}, "conduction offset": {"bar": "missed, with a mean error in a change of 0.70 eV, against a bar of 0.35 and 1.42 for predicting no change", "least_change_taken_as_resolved": "0.95 eV"}}}, "known_limit": "Our DFT code often warns that a k-mesh, which is shifted off Γ, lacks the crystal's symmetry. For 107 bulk crystals with that warning, the HSE06 gaps were within 0.1 eV of VASP's. Its effect on the slabs is untested.", "warnings": ["Nothing tests how far the two crystals would react in time, or whether this interface could be grown. Other faces, endings or oxygen contents can give very different values."], "substrate": {"formula": "AlP", "space_group": "F-43m", "lattice_lengths_A": [5.464, 5.464, 5.464], "face": "(110)", "cells_in_the_ending": 1, "outer_planes_before_relaxing": "AlP, AlP at 1.9 Å", "on_the_relaxed_bare_face": "each element's outermost atom lies at a depth of 0.0 Å for P and 0.6 Å for Al", "hse06_gap_eV": 2.27, "r2scan_rvv10_gap_without_spin_orbit_coupling_eV": 1.86, "spin_orbit_coupling_included": false, "bare_ionisation_energy_eV": 6.29, "bare_electron_affinity_eV": 4.03}, "film": {"formula": "MgGeN2", "space_group": "Pna2_1", "lattice_lengths_A": [5.491, 6.593, 5.162], "face": "(010)", "cells_in_the_ending": 1, "outer_planes_before_relaxing": "MgGeN₂, MgGeN₂ at 1.8 Å", "on_the_relaxed_bare_face": "each element's outermost atom lies at a depth of 0.0 Å for N, 0.2 Å for Mg and 0.4 Å for Ge", "note": "The lattice lengths are the unstrained crystal's, and the bare levels the strained film's.", "hse06_gap_eV": 4.17, "r2scan_rvv10_gap_without_spin_orbit_coupling_eV": 3.33, "spin_orbit_coupling_included": true, "bare_ionisation_energy_eV": 6.53, "bare_electron_affinity_eV": 2.36}, "fit": "3 cells of MgGeN₂(010) on 4 of AlP(110), with [100] along [001], in 84.4 Å² and 224 atoms; the film is strained by −0.2% and −0.5% in the plane and +0.4% along its normal", "values": {"valence_offset_eV": -0.95, "conduction_offset_eV": 0.95, "work_of_separation_J_per_m2": 1.67, "shortest_distance_across_A": 1.75, "interface_dipole_eV": -0.72, "alignment": "straddling (type I), with the lower conduction edge in AlP and the higher valence edge in AlP"}, "standard_errors": {}, "definitions": {"valence_offset_eV": "The film's valence edge less the substrate's.", "conduction_offset_eV": "The film's conduction edge less the substrate's.", "work_of_separation_J_per_m2": "The energy to part the interface into two relaxed slabs, with the film still strained.", "shortest_distance_across_A": "The shortest distance between an atom of the substrate and one of the film.", "interface_dipole_eV": "How far joining raises the film's levels against the substrate's, from where a common vacuum level puts them."}, "search": ["the learned potential PET-MAD, with D3's dispersion, relaxed 32 placings of 2 pairs of endings, and has a work of separation of 1.65 J/m² for this one", "AlP ends, before relaxing and in one cell of its face, in AlP, AlP at 1.9 Å", "MgGeN₂ ends, before relaxing and in one cell of its face, in MgGeN₂, MgGeN₂ at 1.8 Å"], "other_endings": ["in the same DFT with MgGeN₂ ending in another arrangement of the same planes, which ranks 0.31 J/m² behind: valence offset −1.74 eV, conduction offset +0.17 eV, dipole −1.54 eV and work of separation 1.45 J/m², with a bare ionisation energy of 6.49 eV for MgGeN₂ and N–P nearest across (its joined cell's furthest atom, of Al, moved 2.54 Å; less sure, for a field in a slab, next to no gap in the joined cell and a rearranged joined cell)"], "bonding": "shortest distance across 1.75 Å (N–P, the film's atom first); contacts within 1.17 times their covalent radii and 0.7 Å of both atoms' shortest: N–P 3.6 per nm² at 1.75–1.79 Å, N–Al 2.4 per nm² at 1.89–1.95 Å, Mg–P 1.2 per nm² at 2.41 Å, Ge–Al 3.6 per nm² at 2.41–2.60 Å", "structure": {"cell_A": [[0.0, 5.464, 0.0], [-15.453, 0.0, 0.0], [0.0, 0.0, 51.2]], "symbols": "Al P Al P Al P Al P Al P Al P Al P Al P Al P Al P Al P Al P Al P Al P Al P Al P Al P Al P Al P Al P Al P Al P Al P Al P Al P Al P Al P Al P Al P Al P Al P Al P Al P Al P Al P Al P Al P Al P Al P Al P N Ge Mg N N Mg Ge N N Ge Mg N N Mg Ge N N Ge Mg N N Mg Ge N N Ge Mg N N Mg Ge N N Ge Mg N N Mg Ge N N Ge Mg N N Mg Ge N N Ge Mg N N Mg Ge N N Ge Mg N N Mg Ge N N Ge Mg N N Mg Ge N N Ge Mg N N Mg Ge N N Ge Mg N N Mg Ge N N Ge Mg N N Mg Ge N N Ge Mg N N Mg Ge N N Ge Mg N N Mg Ge N N Ge Mg N N Mg Ge N N Ge Mg N N Mg Ge N N Ge Mg N N Mg Ge N N Ge Mg N N Mg Ge N", "substrate_atoms": 80, "positions_from_the_learned_potential_A": [[-9.66, 2.33, 7.4], [-11.6, 1.22, 6.79], [-11.59, 0.0, 8.82], [-9.66, 4.1, 8.91], [-9.66, 2.72, 10.85], [-11.59, 1.34, 10.81], [-11.59, 0.0, 12.76], [-9.66, 4.1, 12.76], [-9.66, 2.73, 14.69], [-11.59, 1.37, 14.69], [-11.59, 0.0, 16.62], [-9.66, 4.1, 16.62], [-9.66, 2.73, 18.55], [-11.59, 1.37, 18.55], [-11.61, 5.44, 20.41], [-9.65, 4.15, 20.38], [-9.64, 2.83, 22.29], [-11.58, 1.48, 22.19], [-11.56, 0.11, 24.02], [-9.65, 4.31, 24.06], [-5.8, 2.33, 7.4], [-7.73, 1.22, 6.79], [-7.73, 0.0, 8.82], [-5.8, 4.1, 8.91], [-5.79, 2.72, 10.85], [-7.73, 1.34, 10.81], [-7.73, 0.0, 12.76], [-5.8, 4.1, 12.76], [-5.8, 2.73, 14.69], [-7.73, 1.37, 14.69], [-7.73, 0.0, 16.62], [-5.8, 4.1, 16.62], [-5.8, 2.73, 18.55], [-7.73, 1.37, 18.55], [-7.7, 5.45, 20.41], [-5.76, 4.1, 20.52], [-5.8, 2.72, 22.45], [-7.73, 1.47, 22.2], [-7.72, 0.12, 24.06], [-6.01, 3.96, 24.48], [-1.94, 2.33, 7.4], [-3.87, 1.22, 6.79], [-3.86, 0.0, 8.82], [-1.93, 4.1, 8.91], [-1.93, 2.72, 10.85], [-3.86, 1.34, 10.81], [-3.86, 0.0, 12.76], [-1.93, 4.1, 12.76], [-1.93, 2.73, 14.69], [-3.86, 1.37, 14.69], [-3.86, 0.0, 16.62], [-1.93, 4.1, 16.62], [-1.93, 2.73, 18.55], [-3.86, 1.37, 18.55], [-3.84, 5.46, 20.51], [-1.93, 4.04, 20.59], [-1.94, 2.66, 22.58], [-3.89, 1.31, 22.52], [-3.88, 0.28, 24.65], [-1.91, 4.09, 24.53], [-13.53, 2.33, 7.4], [-0.0, 1.22, 6.79], [-0.0, 0.0, 8.82], [-13.52, 4.1, 8.91], [-13.52, 2.72, 10.85], [-15.45, 1.34, 10.81], [0.0, 0.0, 12.76], [-13.52, 4.1, 12.76], [-13.52, 2.73, 14.69], [0.0, 1.37, 14.69], [0.0, 0.0, 16.62], [-13.52, 4.1, 16.62], [-13.52, 2.73, 18.55], [0.0, 1.37, 18.55], [-0.03, 5.46, 20.5], [-13.56, 4.1, 20.51], [-13.54, 2.69, 22.41], [-15.44, 1.28, 22.52], [-15.26, 0.01, 24.52], [-13.25, 3.96, 24.41], [-7.23, 0.56, 44.41], [-6.61, 4.46, 43.96], [-9.23, 0.56, 44.25], [-4.86, 4.13, 44.12], [-7.43, 3.43, 42.71], [-6.72, 1.54, 42.66], [-9.29, 3.37, 42.61], [-4.63, 1.59, 42.5], [-4.64, 4.33, 41.08], [-9.26, 0.65, 40.97], [-6.73, 4.25, 40.91], [-7.41, 0.73, 40.84], [-4.84, 1.37, 39.43], [-9.31, 3.31, 39.31], [-6.69, 1.45, 39.3], [-7.21, 3.24, 39.19], [-7.21, 0.51, 37.77], [-6.69, 4.18, 37.66], [-9.31, 0.58, 37.64], [-4.84, 4.1, 37.53], [-7.42, 3.46, 36.12], [-6.73, 1.51, 36.0], [-9.27, 3.37, 35.99], [-4.63, 1.58, 35.87], [-4.63, 4.32, 34.46], [-9.27, 0.64, 34.34], [-6.73, 4.24, 34.33], [-7.42, 0.72, 34.22], [-4.84, 1.37, 32.81], [-9.31, 3.31, 32.69], [-6.69, 1.45, 32.68], [-7.21, 3.24, 32.56], [-7.21, 0.51, 31.15], [-6.69, 4.18, 31.03], [-9.31, 0.58, 31.02], [-4.84, 4.1, 30.92], [-7.41, 3.49, 29.49], [-6.77, 1.53, 29.4], [-9.27, 3.4, 29.37], [-4.68, 1.58, 29.25], [-4.61, 4.29, 27.89], [-9.27, 0.7, 27.74], [-6.68, 4.3, 27.73], [-7.39, 0.79, 27.59], [-4.78, 1.2, 26.11], [-9.07, 3.31, 26.15], [-6.72, 1.38, 25.95], [-6.84, 3.29, 25.9], [-12.38, 0.56, 44.41], [-11.76, 4.46, 43.96], [-14.38, 0.56, 44.25], [-10.01, 4.13, 44.12], [-12.58, 3.43, 42.71], [-11.87, 1.54, 42.66], [-14.44, 3.37, 42.61], [-9.78, 1.59, 42.5], [-9.79, 4.33, 41.08], [-14.41, 0.65, 40.97], [-11.89, 4.25, 40.91], [-12.56, 0.73, 40.84], [-9.99, 1.37, 39.43], [-14.46, 3.31, 39.31], [-11.84, 1.45, 39.3], [-12.36, 3.24, 39.19], [-12.36, 0.51, 37.77], [-11.84, 4.18, 37.66], [-14.46, 0.58, 37.64], [-9.99, 4.1, 37.53], [-12.57, 3.46, 36.12], [-11.88, 1.51, 36.0], [-14.42, 3.37, 35.99], [-9.78, 1.58, 35.87], [-9.78, 4.32, 34.46], [-14.42, 0.64, 34.34], [-11.88, 4.24, 34.33], [-12.57, 0.72, 34.22], [-9.99, 1.37, 32.81], [-14.46, 3.31, 32.69], [-11.84, 1.45, 32.68], [-12.36, 3.24, 32.56], [-12.36, 0.51, 31.15], [-11.84, 4.18, 31.03], [-14.46, 0.58, 31.02], [-9.99, 4.11, 30.91], [-12.55, 3.46, 29.46], [-11.87, 1.49, 29.35], [-14.4, 3.35, 29.38], [-9.76, 1.61, 29.31], [-9.75, 4.36, 27.83], [-14.44, 0.55, 27.69], [-11.87, 4.22, 27.58], [-12.61, 0.72, 27.54], [-10.05, 1.6, 26.38], [-14.76, 3.06, 26.27], [-11.84, 1.48, 25.98], [-12.72, 3.22, 25.89], [-2.08, 0.56, 44.41], [-1.46, 4.46, 43.96], [-4.08, 0.56, 44.25], [-15.16, 4.13, 44.12], [-2.28, 3.43, 42.71], [-1.57, 1.54, 42.66], [-4.13, 3.37, 42.61], [-14.93, 1.59, 42.5], [-14.94, 4.33, 41.08], [-4.11, 0.65, 40.97], [-1.58, 4.25, 40.91], [-2.26, 0.73, 40.84], [-15.15, 1.37, 39.43], [-4.16, 3.31, 39.31], [-1.54, 1.45, 39.3], [-2.05, 3.24, 39.19], [-2.05, 0.51, 37.77], [-1.54, 4.18, 37.66], [-4.16, 0.58, 37.64], [-15.15, 4.1, 37.53], [-2.27, 3.46, 36.12], [-1.58, 1.51, 36.0], [-4.12, 3.37, 35.99], [-14.93, 1.58, 35.87], [-14.93, 4.32, 34.46], [-4.12, 0.64, 34.34], [-1.58, 4.24, 34.33], [-2.27, 0.72, 34.22], [-15.15, 1.37, 32.81], [-4.16, 3.31, 32.69], [-1.54, 1.45, 32.68], [-2.05, 3.24, 32.56], [-2.05, 0.51, 31.15], [-1.54, 4.18, 31.03], [-4.16, 0.58, 31.02], [-15.14, 4.08, 30.9], [-2.28, 3.43, 29.53], [-1.56, 1.52, 29.4], [-4.12, 3.35, 29.41], [-14.94, 1.56, 29.19], [-15.02, 4.27, 27.89], [-4.12, 0.61, 27.79], [-1.64, 4.29, 27.79], [-2.29, 0.76, 27.66], [-15.31, 1.1, 26.07], [-4.19, 3.21, 26.19], [-1.81, 1.38, 25.96], [-2.01, 3.28, 26.04]], "relaxed_positions_A": [[-9.66, 2.33, 7.4], [-11.6, 1.22, 6.79], [-11.59, 0.0, 8.82], [-9.66, 4.1, 8.91], [-9.66, 2.72, 10.85], [-11.59, 1.34, 10.81], [-11.59, 0.0, 12.76], [-9.66, 4.1, 12.76], [-9.66, 2.73, 14.69], [-11.59, 1.37, 14.69], [-11.59, 0.0, 16.62], [-9.66, 4.1, 16.62], [-9.66, 2.73, 18.55], [-11.59, 1.37, 18.55], [-11.6, 5.44, 20.42], [-9.65, 4.14, 20.39], [-9.64, 2.83, 22.32], [-11.57, 1.48, 22.19], [-11.58, 0.13, 24.04], [-9.65, 4.33, 24.08], [-5.8, 2.33, 7.4], [-7.73, 1.22, 6.79], [-7.73, 0.0, 8.82], [-5.8, 4.1, 8.91], [-5.79, 2.72, 10.85], [-7.73, 1.34, 10.81], [-7.73, 0.0, 12.76], [-5.8, 4.1, 12.76], [-5.8, 2.73, 14.69], [-7.73, 1.37, 14.69], [-7.73, 0.0, 16.62], [-5.8, 4.1, 16.62], [-5.8, 2.73, 18.55], [-7.73, 1.37, 18.55], [-7.7, 5.44, 20.42], [-5.76, 4.09, 20.52], [-5.8, 2.72, 22.47], [-7.73, 1.46, 22.22], [-7.7, 0.13, 24.09], [-6.02, 3.96, 24.51], [-1.94, 2.33, 7.4], [-3.87, 1.22, 6.79], [-3.86, 0.0, 8.82], [-1.93, 4.1, 8.91], [-1.93, 2.72, 10.85], [-3.86, 1.34, 10.81], [-3.86, 0.0, 12.76], [-1.93, 4.1, 12.76], [-1.93, 2.73, 14.69], [-3.86, 1.37, 14.69], [-3.86, 0.0, 16.62], [-1.93, 4.1, 16.62], [-1.93, 2.73, 18.55], [-3.86, 1.37, 18.55], [-3.84, 5.45, 20.52], [-1.93, 4.03, 20.58], [-1.94, 2.66, 22.59], [-3.9, 1.31, 22.52], [-3.78, 0.35, 24.68], [-1.91, 4.12, 24.53], [-13.53, 2.33, 7.4], [-0.0, 1.22, 6.79], [-0.0, 0.0, 8.82], [-13.52, 4.1, 8.91], [-13.52, 2.72, 10.85], [-15.45, 1.34, 10.81], [0.0, 0.0, 12.76], [-13.52, 4.1, 12.76], [-13.52, 2.73, 14.69], [0.0, 1.37, 14.69], [0.0, 0.0, 16.62], [-13.52, 4.1, 16.62], [-13.52, 2.73, 18.55], [0.0, 1.37, 18.55], [-0.03, 5.45, 20.5], [-13.56, 4.1, 20.51], [-13.54, 2.69, 22.42], [-15.43, 1.27, 22.52], [-15.26, 0.01, 24.54], [-13.25, 3.97, 24.43], [-7.24, 0.57, 44.45], [-6.62, 4.47, 44.01], [-9.24, 0.57, 44.29], [-4.87, 4.14, 44.17], [-7.44, 3.44, 42.76], [-6.73, 1.55, 42.71], [-9.29, 3.39, 42.65], [-4.64, 1.6, 42.54], [-4.65, 4.34, 41.12], [-9.27, 0.66, 41.01], [-6.74, 4.26, 40.95], [-7.42, 0.74, 40.89], [-4.85, 1.38, 39.47], [-9.31, 3.32, 39.36], [-6.7, 1.46, 39.35], [-7.21, 3.25, 39.23], [-7.21, 0.52, 37.82], [-6.7, 4.19, 37.7], [-9.31, 0.59, 37.69], [-4.85, 4.11, 37.57], [-7.43, 3.47, 36.16], [-6.74, 1.52, 36.05], [-9.28, 3.39, 36.03], [-4.64, 1.59, 35.92], [-4.64, 4.33, 34.5], [-9.28, 0.65, 34.39], [-6.74, 4.25, 34.37], [-7.43, 0.74, 34.26], [-4.85, 1.38, 32.85], [-9.31, 3.32, 32.74], [-6.7, 1.46, 32.72], [-7.21, 3.25, 32.61], [-7.21, 0.52, 31.19], [-6.7, 4.19, 31.08], [-9.31, 0.59, 31.06], [-4.84, 4.11, 30.96], [-7.42, 3.49, 29.53], [-6.78, 1.54, 29.43], [-9.28, 3.41, 29.41], [-4.69, 1.59, 29.29], [-4.61, 4.3, 27.92], [-9.28, 0.71, 27.78], [-6.69, 4.3, 27.77], [-7.39, 0.78, 27.64], [-4.77, 1.2, 26.13], [-9.08, 3.32, 26.19], [-6.73, 1.37, 25.99], [-6.86, 3.28, 25.93], [-12.39, 0.57, 44.45], [-11.77, 4.47, 44.01], [-14.39, 0.57, 44.29], [-10.02, 4.14, 44.17], [-12.59, 3.44, 42.76], [-11.88, 1.55, 42.71], [-14.44, 3.39, 42.65], [-9.79, 1.6, 42.54], [-9.8, 4.34, 41.12], [-14.42, 0.66, 41.01], [-11.89, 4.26, 40.95], [-12.57, 0.74, 40.89], [-10.0, 1.38, 39.47], [-14.46, 3.32, 39.36], [-11.85, 1.46, 39.35], [-12.36, 3.25, 39.23], [-12.36, 0.52, 37.82], [-11.85, 4.19, 37.7], [-14.47, 0.59, 37.69], [-10.0, 4.11, 37.57], [-12.58, 3.47, 36.16], [-11.89, 1.52, 36.05], [-14.43, 3.39, 36.03], [-9.79, 1.59, 35.92], [-9.79, 4.33, 34.5], [-14.43, 0.65, 34.39], [-11.89, 4.25, 34.37], [-12.58, 0.74, 34.26], [-10.0, 1.38, 32.85], [-14.46, 3.32, 32.74], [-11.85, 1.46, 32.72], [-12.36, 3.25, 32.61], [-12.36, 0.52, 31.19], [-11.85, 4.19, 31.08], [-14.47, 0.59, 31.06], [-10.0, 4.12, 30.96], [-12.55, 3.47, 29.5], [-11.87, 1.5, 29.38], [-14.4, 3.35, 29.41], [-9.77, 1.61, 29.35], [-9.77, 4.36, 27.88], [-14.44, 0.55, 27.72], [-11.88, 4.23, 27.61], [-12.61, 0.72, 27.58], [-10.04, 1.61, 26.42], [-14.79, 3.07, 26.29], [-11.84, 1.49, 26.02], [-12.74, 3.22, 25.93], [-2.09, 0.57, 44.45], [-1.47, 4.47, 44.01], [-4.09, 0.57, 44.29], [-15.17, 4.14, 44.17], [-2.29, 3.44, 42.76], [-1.58, 1.55, 42.71], [-4.14, 3.39, 42.65], [-14.94, 1.6, 42.54], [-14.95, 4.34, 41.12], [-4.12, 0.66, 41.01], [-1.59, 4.26, 40.95], [-2.27, 0.74, 40.89], [-15.15, 1.38, 39.47], [-4.16, 3.32, 39.36], [-1.55, 1.46, 39.35], [-2.06, 3.25, 39.23], [-2.06, 0.52, 37.82], [-1.55, 4.19, 37.7], [-4.16, 0.59, 37.69], [-15.15, 4.11, 37.57], [-2.27, 3.47, 36.16], [-1.59, 1.52, 36.05], [-4.12, 3.39, 36.03], [-14.94, 1.59, 35.92], [-14.94, 4.33, 34.5], [-4.12, 0.65, 34.39], [-1.59, 4.25, 34.37], [-2.27, 0.74, 34.26], [-15.15, 1.38, 32.85], [-4.16, 3.32, 32.74], [-1.55, 1.46, 32.72], [-2.06, 3.25, 32.61], [-2.06, 0.52, 31.19], [-1.55, 4.19, 31.08], [-4.16, 0.59, 31.06], [-15.14, 4.09, 30.94], [-2.28, 3.45, 29.57], [-1.56, 1.53, 29.44], [-4.13, 3.36, 29.45], [-14.95, 1.57, 29.22], [-15.02, 4.28, 27.92], [-4.13, 0.62, 27.81], [-1.64, 4.31, 27.83], [-2.3, 0.78, 27.71], [-15.32, 1.1, 26.08], [-4.2, 3.22, 26.2], [-1.81, 1.41, 26.01], [-2.01, 3.31, 26.08]], "largest_force_eV_per_A": 0.036}, "run_times": ["structure search with the learned potential PET-MAD and D3 (224 atoms): 785 s on 16 vCPUs (AMD EPYC).", "r²SCAN+rVV10 potentials and edges of a bulk crystal in our DFT code, 2 runs (2 to 16 atoms): 9 to 12 s each on 16 vCPUs (AMD EPYC).", "HSE06 band edges of a bulk crystal in our DFT code, 2 runs (2 to 16 atoms): 4 to 14 s each on 16 vCPUs (AMD EPYC).", "r²SCAN+rVV10 relaxation of a slab in our DFT code, 5 runs (80 to 224 atoms): 27 to 785 s each on 16 vCPUs (AMD EPYC).", "r²SCAN+rVV10 single point of a slab in our DFT code, 5 runs (80 to 224 atoms): 19 to 194 s each on 16 vCPUs (AMD EPYC, Intel Xeon)."]}